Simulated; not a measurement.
{"series": "Wet etching by HF₂⁻, with 3 further water molecules: M(OH)₂(H₂O)–NHM(OH)₂(H₂O)", "what_changes": "the element M", "about": "These values are gathered from the members' own records, and the series may have further members that aren't given here. A pair of members is compared in the methods that have both. The methods disagree on it if two put it in opposite orders, each by more than any stated margin, and it's otherwise too close to tell if one is within that margin. Signs are counted likewise. A percentage is null where the mean size is within the margin. Agreement between methods doesn't show that they're right.", "quantities": [{"quantity": "the free-energy barrier at 25 °C, in kJ/mol, as the largest rise from the separate reactants, their complex or an intermediate", "methods_and_checks": ["Each cluster is a free molecule, whose name gives the bond that breaks after a dash, or as atoms 1 and 2 of its SMILES, and one step's rate isn't a film's etch rate. The functionals' values are def2-TZVPD single points by PySCF 2.15.1, in SMD water unless another continuum is named, on B3LYP-D4's structures, which a learned potential proposed, and with B3LYP-D4's vibrations. Any CCSD(T) is Psi4 1.11's DLPNO, with MP2's correction to the basis limit and ωB97M-V's solvation. The separate reactants are the cluster alone, and the etchant with its waters, each at 1 mol/L but for water, which is pure. Every method's barrier is along the path whose top is the lowest found by ωB97M-V, though it may start from a minimum beside that path, and every method's highest free energy is on that same path, which needn't be the lowest by the other methods. These calculations missed their check against measurements. ωB97M-V's barriers are 13 kJ/mol (17%) off on average for molecules in water, and order 49 of 53 clearly different pairs rightly, but its differences are about as far off as the measured ones are large. Against films' etch rates it's 27 kJ/mol (30%) off for Si, Ge and their compounds, and 44 (54%) too low for metals' oxides. It orders only 24 of 35 clear pairs of films rightly, and wrongly makes nitride faster than silica in dilute HF, and Ge slower than Si in H₂O₂.", "A metal starts with at most four neighbours here, fewer than it has in many solids, and so may react far more easily than its film. Its levels include its uptake of water, which is taken to be fast, so they aren't like for like with a nonmetal's. It can take up only the case's own few waters, which it shares with any second metal, so it may still have too few."], "members": [{"member": "Al(OH)₂(H₂O)–NHAl(OH)₂(H₂O)", "note": "Binding first. The cluster's form has NH₂(Al)(Al) and OH(Al) in place of the named form's NH(Al)(Al) and OH₂(Al), since none was found that is clearly lower by ωB97M-V.", "ωB97M-V": 42.8, "PBE0-D3(BJ)": 40.6, "r²SCAN-D4": 42.6, "LC-ωPBE-D3(BJ)": 46.0, "CCSD(T)": 40.5, "ωB97M-V in C-PCM": 33.3}, {"member": "Ga(OH)₂(H₂O)–NHGa(OH)₂(H₂O)", "note": "Binding first. The cluster's form has NH₂(Ga)(Ga) and OH(Ga) in place of the named form's NH(Ga)(Ga) and OH₂(Ga), since none was found that is clearly lower by ωB97M-V.", "ωB97M-V": 56.9, "PBE0-D3(BJ)": 49.9, "r²SCAN-D4": 55.8, "LC-ωPBE-D3(BJ)": 57.1, "ωB97M-V in C-PCM": 46.7}, {"member": "In(OH)₂(H₂O)–NHIn(OH)₂(H₂O)", "note": "Binding first. The cluster's form has NH₂(In)(In) and OH(In) in place of the named form's NH(In)(In) and OH₂(In), since none was found that is clearly lower by ωB97M-V.", "ωB97M-V": 60.6, "PBE0-D3(BJ)": 62.8, "r²SCAN-D4": 56.7, "LC-ωPBE-D3(BJ)": 62.1, "ωB97M-V in C-PCM": 58.0}, {"member": "Sc(OH)₂(H₂O)–NHSc(OH)₂(H₂O)", "note": "Binding first. The cluster's form has NH₂(Sc)(Sc) and OH(Sc) in place of the named form's NH(Sc)(Sc) and OH₂(Sc), since none was found that is clearly lower by ωB97M-V.", "ωB97M-V": 46.9, "PBE0-D3(BJ)": 41.1, "r²SCAN-D4": 33.4, "LC-ωPBE-D3(BJ)": 45.3, "ωB97M-V in C-PCM": 52.5}], "agreement": {"margin": 4.0, "all methods": {"on_each_member's_sign": {"agree": 4, "disagree": 0}, "on_each_pair's_order": {"agree": 3, "disagree": 2, "too_close_to_tell": 1}}, "PBE0-D3(BJ) against ωB97M-V": {"on_each_member's_sign": {"agree": 4, "disagree": 0}, "on_each_pair's_order": {"agree": 4, "disagree": 0, "too_close_to_tell": 2}, "mean_difference": -3.2, "mean_absolute_difference_as_percent_of_the_mean_size": 8.3, "mean_absolute_difference_in_changes_between_members_as_percent_of_their_mean_size": 49.2}, "r²SCAN-D4 against ωB97M-V": {"on_each_member's_sign": {"agree": 4, "disagree": 0}, "on_each_pair's_order": {"agree": 4, "disagree": 1, "too_close_to_tell": 1}, "mean_difference": -4.67, "mean_absolute_difference_as_percent_of_the_mean_size": 9.0, "mean_absolute_difference_in_changes_between_members_as_percent_of_their_mean_size": 67.4}, "LC-ωPBE-D3(BJ) against ωB97M-V": {"on_each_member's_sign": {"agree": 4, "disagree": 0}, "on_each_pair's_order": {"agree": 4, "disagree": 0, "too_close_to_tell": 2}, "mean_difference": 0.825, "mean_absolute_difference_as_percent_of_the_mean_size": 3.1, "mean_absolute_difference_in_changes_between_members_as_percent_of_their_mean_size": 24.8}, "ωB97M-V in C-PCM against ωB97M-V": {"on_each_member's_sign": {"agree": 4, "disagree": 0}, "on_each_pair's_order": {"agree": 4, "disagree": 1, "too_close_to_tell": 1}, "mean_difference": -4.17, "mean_absolute_difference_as_percent_of_the_mean_size": 13.5, "mean_absolute_difference_in_changes_between_members_as_percent_of_their_mean_size": 85.6}}}, {"quantity": "the path's highest free energy above the separate reactants at 25 °C, in kJ/mol", "methods_and_checks": ["Each cluster is a free molecule, whose name gives the bond that breaks after a dash, or as atoms 1 and 2 of its SMILES, and one step's rate isn't a film's etch rate. The functionals' values are def2-TZVPD single points by PySCF 2.15.1, in SMD water unless another continuum is named, on B3LYP-D4's structures, which a learned potential proposed, and with B3LYP-D4's vibrations. Any CCSD(T) is Psi4 1.11's DLPNO, with MP2's correction to the basis limit and ωB97M-V's solvation. The separate reactants are the cluster alone, and the etchant with its waters, each at 1 mol/L but for water, which is pure. Every method's barrier is along the path whose top is the lowest found by ωB97M-V, though it may start from a minimum beside that path, and every method's highest free energy is on that same path, which needn't be the lowest by the other methods. These calculations missed their check against measurements. ωB97M-V's barriers are 13 kJ/mol (17%) off on average for molecules in water, and order 49 of 53 clearly different pairs rightly, but its differences are about as far off as the measured ones are large. Against films' etch rates it's 27 kJ/mol (30%) off for Si, Ge and their compounds, and 44 (54%) too low for metals' oxides. It orders only 24 of 35 clear pairs of films rightly, and wrongly makes nitride faster than silica in dilute HF, and Ge slower than Si in H₂O₂.", "A metal starts with at most four neighbours here, fewer than it has in many solids, and so may react far more easily than its film. Its levels include its uptake of water, which is taken to be fast, so they aren't like for like with a nonmetal's. It can take up only the case's own few waters, which it shares with any second metal, so it may still have too few."], "members": [{"member": "Al(OH)₂(H₂O)–NHAl(OH)₂(H₂O)", "ωB97M-V": 24.1, "PBE0-D3(BJ)": 32.8, "r²SCAN-D4": 11.7, "LC-ωPBE-D3(BJ)": 29.8, "CCSD(T)": 38.5, "ωB97M-V in C-PCM": 12.4}, {"member": "Ga(OH)₂(H₂O)–NHGa(OH)₂(H₂O)", "ωB97M-V": 24.1, "PBE0-D3(BJ)": 25.2, "r²SCAN-D4": 14.6, "LC-ωPBE-D3(BJ)": 37.7, "ωB97M-V in C-PCM": 12.3}, {"member": "In(OH)₂(H₂O)–NHIn(OH)₂(H₂O)", "ωB97M-V": 1.4, "PBE0-D3(BJ)": 16.0, "r²SCAN-D4": -13.7, "LC-ωPBE-D3(BJ)": 15.2, "ωB97M-V in C-PCM": -29.1}, {"member": "Sc(OH)₂(H₂O)–NHSc(OH)₂(H₂O)", "ωB97M-V": -45.5, "PBE0-D3(BJ)": -27.5, "r²SCAN-D4": -52.1, "LC-ωPBE-D3(BJ)": -33.4, "ωB97M-V in C-PCM": -73.6}], "agreement": {"margin": 4.0, "all methods": {"on_each_member's_sign": {"agree": 3, "disagree": 1}, "on_each_pair's_order": {"agree": 5, "disagree": 1}}, "PBE0-D3(BJ) against ωB97M-V": {"on_each_member's_sign": {"agree": 3, "disagree": 0, "too_close_to_tell": 1}, "on_each_pair's_order": {"agree": 5, "disagree": 0, "too_close_to_tell": 1}, "mean_difference": 10.6, "mean_absolute_difference_as_percent_of_the_mean_size": 44.6, "mean_absolute_difference_in_changes_between_members_as_percent_of_their_mean_size": 24.4}, "r²SCAN-D4 against ωB97M-V": {"on_each_member's_sign": {"agree": 3, "disagree": 0, "too_close_to_tell": 1}, "on_each_pair's_order": {"agree": 5, "disagree": 0, "too_close_to_tell": 1}, "mean_difference": -10.9, "mean_absolute_difference_as_percent_of_the_mean_size": 45.8, "mean_absolute_difference_in_changes_between_members_as_percent_of_their_mean_size": 12.3}, "LC-ωPBE-D3(BJ) against ωB97M-V": {"on_each_member's_sign": {"agree": 3, "disagree": 0, "too_close_to_tell": 1}, "on_each_pair's_order": {"agree": 5, "disagree": 0, "too_close_to_tell": 1}, "mean_difference": 11.3, "mean_absolute_difference_as_percent_of_the_mean_size": 47.5, "mean_absolute_difference_in_changes_between_members_as_percent_of_their_mean_size": 11.1}, "ωB97M-V in C-PCM against ωB97M-V": {"on_each_member's_sign": {"agree": 3, "disagree": 0, "too_close_to_tell": 1}, "on_each_pair's_order": {"agree": 5, "disagree": 0, "too_close_to_tell": 1}, "mean_difference": -20.5, "mean_absolute_difference_as_percent_of_the_mean_size": 86.3, "mean_absolute_difference_in_changes_between_members_as_percent_of_their_mean_size": 31.4}}}]}